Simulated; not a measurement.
{"material": "Pnma Sr₂Ge(100) on R-3m B(01-12)", "family": "junctions of semiconductors and insulators", "design": {"substrate": "B", "film": "Sr2Ge", "fit": 1}, "method": "One abrupt interface between two stoichiometric slabs in vacuum, at 0 K, with the film strained to the substrate. Indices are on the axes of each space group's standard setting. Each crystal was relaxed beforehand in r²SCAN+rVV10 in VASP. The learned potential PET-MAD ranked its faces and endings, and with D3 chose the arrangement, and but for magnetic metals and some other magnets set the film's thinning and inner displacements and each slab's far face, which DFT holds as they are. r²SCAN+rVV10 in our DFT code (PAW, 480 eV, dipole correction) relaxed up to 6 Å on each side of the interface, and the same atoms of each slab alone, for up to three pairs of endings. The values are those of the pair with the highest work of separation less the cost of its two cuts, which is the potential's less what the bare slabs gain in DFT. Band edges are those of the unstrained bulk crystals in HSE06, plus any spin–orbit shift from r²SCAN in VASP, lined up by the atoms' potentials in each slab's middle, and followed to the interface along any field there.", "check_against_measurements": {"summary": "The valence offsets were compared with published measurements on 103 pairs, whatever face was measured, and the conduction offsets on 40, many of them derived from measured gaps. They were 0.91 and 0.93 eV off (root mean square). Half of the valence offsets were within 0.38 eV, but 19 missed by over 1 eV, and the worst by 3.9 eV. Sorted afterwards, those with a face that is said to be made neutral by a partly filled plane, or with a warning of a field, did no better than predicting no change, and those with a gap of over 6 eV were about 1.2 eV off. The work and the dipole are unchecked. About a fifth of the library was added after this comparison: most of its magnets, ordered alloys and semimetals, every crystal of over 24 atoms, and those with Pr, Nd or a noble gas.", "properties": {"valence offset": {"bar": "missed, with a mean error in a change of 0.92 eV, against a bar of 0.35 and 1.76 for predicting no change", "least_change_taken_as_resolved": "0.95 eV"}, "conduction offset": {"bar": "missed, with a mean error in a change of 0.70 eV, against a bar of 0.35 and 1.42 for predicting no change", "least_change_taken_as_resolved": "0.95 eV"}}}, "known_limit": "Our DFT code often warns that a k-mesh, which is shifted off Γ, lacks the crystal's symmetry. For 107 bulk crystals with that warning, the HSE06 gaps were within 0.1 eV of VASP's. Its effect on the slabs is untested.", "warnings": ["Nothing tests how far the two crystals would react in time, or whether this interface could be grown. Other faces, endings or oxygen contents can give very different values."], "substrate": {"formula": "B", "space_group": "R-3m", "lattice_lengths_A": [4.896, 4.896, 12.508], "face": "(01-12)", "cells_in_the_ending": 1, "outer_planes_before_relaxing": "B, B₂ at 0.4 Å, B₂ at 1.0 Å, B₂ at 1.6 Å", "hse06_gap_eV": 2.05, "r2scan_rvv10_gap_without_spin_orbit_coupling_eV": 1.59, "spin_orbit_coupling_included": false, "bare_ionisation_energy_eV": 5.43, "bare_electron_affinity_eV": 3.37}, "film": {"formula": "Sr2Ge", "space_group": "Pnma", "lattice_lengths_A": [8.11, 5.14, 9.569], "face": "(100)", "cells_in_the_ending": 1, "outer_planes_before_relaxing": "Sr, Sr at 1.1 Å, Ge₂ at 1.9 Å, Sr at 2.7 Å", "on_the_relaxed_bare_face": "each element's outermost atom lies at a depth of 0.0 Å for Sr and 1.3 Å for Ge", "note": "The lattice lengths are the unstrained crystal's, and the bare levels the strained film's.", "hse06_gap_eV": 0.78, "r2scan_rvv10_gap_without_spin_orbit_coupling_eV": 0.64, "spin_orbit_coupling_included": true, "bare_ionisation_energy_eV": 2.43, "bare_electron_affinity_eV": 1.64}, "fit": "1 cell of Sr₂Ge(100) on 2 of B(01-12), with [010] along [01-1-1], in 49.3 Å² and 156 atoms; the film is strained by +2.3% and −2.0% in the plane and −0.1% along its normal", "values": {"valence_offset_eV": 0.08, "conduction_offset_eV": -1.19, "work_of_separation_J_per_m2": 2.01, "shortest_distance_across_A": 2.21, "interface_dipole_eV": -2.92, "alignment": "between types I and II, as the two valence edges are nearly level"}, "standard_errors": {}, "definitions": {"valence_offset_eV": "The film's valence edge less the substrate's.", "conduction_offset_eV": "The film's conduction edge less the substrate's.", "work_of_separation_J_per_m2": "The energy to part the interface into two relaxed slabs, with the film still strained.", "shortest_distance_across_A": "The shortest distance between an atom of the substrate and one of the film.", "interface_dipole_eV": "How far joining raises the film's levels against the substrate's, from where a common vacuum level puts them."}, "search": ["the learned potential PET-MAD, with D3's dispersion, relaxed 32 placings, and has a work of separation of 2.46 J/m² for this one", "B ends, before relaxing and in one cell of its face, in B, B₂ at 0.4 Å, B₂ at 1.0 Å, B₂ at 1.6 Å", "Sr₂Ge ends, before relaxing and in one cell of its face, in Sr, Sr at 1.1 Å, Ge₂ at 1.9 Å, Sr at 2.7 Å"], "other_endings": [], "bonding": "shortest distance across 2.21 Å (Ge–B, the film's atom first); contacts within 1.17 times their covalent radii and 0.7 Å of both atoms' shortest: Ge–B 4.1 per nm² at 2.21–2.30 Å, Sr–B 22.3 per nm² at 2.60–3.24 Å", "structure": {"cell_A": [[0.0, 5.037, 0.0], [-9.792, 0.0, 0.0], [0.0, 0.0, 53.76]], "symbols": "B B B B B B B B B B B B B B B B B B B B B B B B B B B B B B B B B B B B B B B B B B B B B B B B B B B B B B B B B B B B B B B B B B B B B B B B B B B B B B B B B B B B B B B B B B B B B B B B B B B B B B B B B B B B B B B B B B B B B B B B Sr Sr Ge Ge Sr Sr Sr Sr Ge Ge Sr Sr Sr Sr Ge Ge Sr Sr Sr Sr Ge Ge Sr Sr Sr Sr Ge Ge Sr Sr Sr Sr Ge Ge Sr Sr", "substrate_atoms": 120, "positions_from_the_learned_potential_A": [[-2.45, 2.43, 6.57], [-1.64, 3.79, 6.92], [-3.26, 3.79, 6.92], [-0.88, 2.33, 7.46], [-4.01, 2.33, 7.46], [-2.45, 1.38, 7.91], [-2.45, 4.8, 8.02], [-3.91, 3.83, 8.51], [-0.98, 3.83, 8.51], [-3.31, 2.27, 9.14], [-1.58, 2.27, 9.14], [-2.45, 3.78, 9.52], [-0.0, 4.81, 9.9], [-4.02, 1.28, 10.29], [-0.87, 1.28, 10.29], [-3.45, 4.74, 10.93], [-1.44, 4.74, 10.93], [-4.9, 3.77, 11.38], [-0.0, 2.11, 11.52], [-1.44, 1.14, 11.97], [-3.45, 1.14, 11.97], [-0.87, 4.61, 12.63], [-4.03, 4.61, 12.63], [-0.0, 1.1, 13.0], [-2.45, 2.11, 13.41], [-1.58, 3.64, 13.78], [-3.32, 3.64, 13.78], [-1.0, 2.08, 14.44], [-3.89, 2.08, 14.44], [-2.45, 1.11, 14.89], [-2.45, 4.49, 15.03], [-3.89, 3.52, 15.48], [-1.0, 3.52, 15.48], [-3.32, 1.95, 16.14], [-1.58, 1.95, 16.14], [-2.45, 3.48, 16.51], [-0.0, 4.49, 16.92], [-4.03, 0.98, 17.29], [-0.87, 0.98, 17.29], [-3.45, 4.46, 17.95], [-1.44, 4.46, 17.95], [-4.9, 3.49, 18.4], [-0.0, 1.83, 18.54], [-1.44, 0.86, 18.98], [-3.46, 0.86, 18.97], [-0.87, 4.32, 19.62], [-4.03, 4.32, 19.61], [-0.0, 0.79, 20.02], [-2.44, 1.79, 20.38], [-1.59, 3.31, 20.73], [-3.29, 3.31, 20.71], [-0.98, 1.75, 21.41], [-3.9, 1.74, 21.38], [-2.45, 0.82, 21.93], [-2.45, 4.23, 21.97], [-4.0, 3.22, 22.29], [-0.91, 3.23, 22.34], [-3.3, 1.83, 23.06], [-1.62, 1.83, 23.09], [-2.47, 3.25, 23.37], [-7.34, 2.43, 6.57], [-6.53, 3.79, 6.92], [-8.15, 3.79, 6.92], [-5.78, 2.33, 7.46], [-8.91, 2.33, 7.46], [-7.34, 1.38, 7.91], [-7.34, 4.8, 8.02], [-8.81, 3.83, 8.51], [-5.88, 3.83, 8.51], [-8.21, 2.27, 9.14], [-6.48, 2.27, 9.14], [-7.34, 3.78, 9.52], [-4.9, 4.81, 9.9], [-8.92, 1.28, 10.29], [-5.77, 1.28, 10.29], [-8.35, 4.74, 10.93], [-6.34, 4.74, 10.93], [-9.79, 3.77, 11.38], [-4.9, 2.11, 11.52], [-6.34, 1.14, 11.97], [-8.35, 1.14, 11.97], [-5.77, 4.61, 12.63], [-8.92, 4.61, 12.63], [-4.9, 1.1, 13.0], [-7.34, 2.11, 13.41], [-6.47, 3.64, 13.78], [-8.22, 3.64, 13.78], [-5.9, 2.08, 14.44], [-8.79, 2.08, 14.44], [-7.34, 1.11, 14.89], [-7.34, 4.49, 15.03], [-8.79, 3.52, 15.48], [-5.9, 3.52, 15.48], [-8.22, 1.95, 16.14], [-6.47, 1.95, 16.14], [-7.34, 3.48, 16.51], [-4.9, 4.49, 16.92], [-8.92, 0.98, 17.29], [-5.77, 0.98, 17.29], [-8.35, 4.46, 17.95], [-6.34, 4.46, 17.95], [-9.79, 3.49, 18.4], [-4.9, 1.83, 18.54], [-6.34, 0.86, 18.99], [-8.35, 0.86, 18.99], [-5.77, 4.31, 19.64], [-8.92, 4.32, 19.64], [-4.89, 0.79, 20.02], [-7.36, 1.8, 20.42], [-6.51, 3.32, 20.77], [-8.2, 3.32, 20.79], [-5.94, 1.77, 21.46], [-8.78, 1.76, 21.48], [-7.35, 0.82, 21.99], [-7.34, 4.21, 22.05], [-8.88, 3.25, 22.44], [-5.82, 3.24, 22.38], [-8.15, 1.81, 23.14], [-6.49, 1.8, 23.15], [-7.34, 3.29, 23.59], [-8.22, 1.95, 47.19], [-2.39, 1.95, 46.71], [-0.27, 4.47, 45.95], [-5.23, 1.96, 45.49], [-6.86, 4.48, 44.84], [-3.13, 4.47, 43.85], [-9.49, 1.95, 43.48], [-5.57, 1.95, 42.32], [-7.36, 4.47, 41.62], [-2.46, 1.95, 41.58], [-0.68, 4.48, 40.81], [-4.61, 4.46, 39.73], [-8.04, 1.96, 39.42], [-2.18, 1.95, 38.34], [-0.39, 4.47, 37.57], [-5.29, 1.95, 37.54], [-7.08, 4.47, 36.76], [-3.15, 4.47, 35.68], [-9.51, 1.95, 35.37], [-5.58, 1.96, 34.29], [-7.36, 4.47, 33.52], [-2.46, 1.95, 33.48], [-0.68, 4.48, 32.71], [-4.61, 4.46, 31.63], [-8.04, 1.96, 31.33], [-2.18, 1.95, 30.24], [-0.39, 4.47, 29.47], [-5.29, 1.95, 29.44], [-7.08, 4.47, 28.7], [-3.24, 4.47, 27.7], [-9.56, 2.04, 27.28], [-5.88, 1.93, 26.05], [-7.46, 4.31, 25.66], [-2.53, 2.09, 25.22], [-0.31, 4.79, 24.34], [-4.7, 4.81, 24.12]], "relaxed_positions_A": [[-2.45, 2.43, 6.57], [-1.64, 3.79, 6.92], [-3.26, 3.79, 6.92], [-0.88, 2.33, 7.46], [-4.01, 2.33, 7.46], [-2.45, 1.38, 7.91], [-2.45, 4.8, 8.02], [-3.91, 3.83, 8.51], [-0.98, 3.83, 8.51], [-3.31, 2.27, 9.14], [-1.58, 2.27, 9.14], [-2.45, 3.78, 9.52], [-0.0, 4.81, 9.9], [-4.02, 1.28, 10.29], [-0.87, 1.28, 10.29], [-3.45, 4.74, 10.93], [-1.44, 4.74, 10.93], [-4.9, 3.77, 11.38], [0.0, 2.11, 11.52], [-1.44, 1.14, 11.97], [-3.45, 1.14, 11.97], [-0.87, 4.61, 12.63], [-4.03, 4.61, 12.63], [0.0, 1.1, 13.0], [-2.45, 2.11, 13.41], [-1.58, 3.64, 13.78], [-3.32, 3.64, 13.78], [-1.0, 2.08, 14.44], [-3.89, 2.08, 14.44], [-2.45, 1.11, 14.89], [-2.45, 4.49, 15.03], [-3.89, 3.52, 15.48], [-1.0, 3.52, 15.48], [-3.32, 1.95, 16.14], [-1.58, 1.95, 16.14], [-2.45, 3.48, 16.51], [0.0, 4.49, 16.92], [-4.03, 0.98, 17.29], [-0.87, 0.98, 17.29], [-3.45, 4.46, 17.95], [-1.44, 4.46, 17.95], [-4.9, 3.49, 18.4], [0.0, 1.83, 18.54], [-1.44, 0.86, 18.98], [-3.45, 0.85, 18.99], [-0.87, 4.34, 19.63], [-4.03, 4.33, 19.64], [0.0, 0.83, 20.02], [-2.44, 1.81, 20.44], [-1.59, 3.36, 20.76], [-3.31, 3.35, 20.77], [-0.97, 1.81, 21.39], [-3.89, 1.76, 21.47], [-2.39, 0.83, 21.98], [-2.44, 4.23, 22.04], [-3.96, 3.23, 22.39], [-0.89, 3.28, 22.36], [-3.21, 1.81, 23.17], [-1.44, 1.81, 23.1], [-2.42, 3.21, 23.45], [-7.34, 2.43, 6.57], [-6.53, 3.79, 6.92], [-8.15, 3.79, 6.92], [-5.78, 2.33, 7.46], [-8.91, 2.33, 7.46], [-7.34, 1.38, 7.91], [-7.34, 4.8, 8.02], [-8.81, 3.83, 8.51], [-5.88, 3.83, 8.51], [-8.21, 2.27, 9.14], [-6.48, 2.27, 9.14], [-7.34, 3.78, 9.52], [-4.9, 4.81, 9.9], [-8.92, 1.28, 10.29], [-5.77, 1.28, 10.29], [-8.35, 4.74, 10.93], [-6.34, 4.74, 10.93], [-9.79, 3.77, 11.38], [-4.9, 2.11, 11.52], [-6.34, 1.14, 11.97], [-8.35, 1.14, 11.97], [-5.77, 4.61, 12.63], [-8.92, 4.61, 12.63], [-4.9, 1.1, 13.0], [-7.34, 2.11, 13.41], [-6.47, 3.64, 13.78], [-8.22, 3.64, 13.78], [-5.9, 2.08, 14.44], [-8.79, 2.08, 14.44], [-7.34, 1.11, 14.89], [-7.34, 4.49, 15.03], [-8.79, 3.52, 15.48], [-5.9, 3.52, 15.48], [-8.22, 1.95, 16.14], [-6.47, 1.95, 16.14], [-7.34, 3.48, 16.51], [-4.9, 4.49, 16.92], [-8.92, 0.98, 17.29], [-5.77, 0.98, 17.29], [-8.35, 4.46, 17.95], [-6.34, 4.46, 17.95], [-9.79, 3.49, 18.4], [-4.9, 1.83, 18.54], [-6.34, 0.86, 19.0], [-8.35, 0.86, 19.0], [-5.77, 4.33, 19.65], [-8.92, 4.34, 19.65], [-4.89, 0.82, 20.03], [-7.35, 1.84, 20.47], [-6.49, 3.37, 20.82], [-8.19, 3.39, 20.8], [-5.95, 1.8, 21.53], [-8.79, 1.83, 21.47], [-7.38, 0.87, 22.01], [-7.34, 4.26, 22.08], [-8.88, 3.33, 22.45], [-5.84, 3.26, 22.45], [-8.24, 1.85, 23.16], [-6.53, 1.82, 23.27], [-7.43, 3.32, 23.62], [-8.38, 1.88, 47.32], [-2.55, 1.87, 46.84], [-0.43, 4.39, 46.08], [-5.39, 1.88, 45.62], [-7.02, 4.4, 44.97], [-3.29, 4.39, 43.98], [-9.65, 1.88, 43.61], [-5.73, 1.87, 42.45], [-7.52, 4.4, 41.75], [-2.63, 1.87, 41.71], [-0.84, 4.4, 40.94], [-4.78, 4.39, 39.86], [-8.2, 1.88, 39.55], [-2.34, 1.87, 38.47], [-0.56, 4.39, 37.7], [-5.46, 1.87, 37.67], [-7.24, 4.39, 36.89], [-3.31, 4.4, 35.81], [-9.67, 1.87, 35.5], [-5.74, 1.88, 34.42], [-7.52, 4.4, 33.65], [-2.63, 1.87, 33.61], [-0.84, 4.4, 32.84], [-4.78, 4.39, 31.76], [-8.2, 1.88, 31.46], [-2.34, 1.87, 30.37], [-0.56, 4.39, 29.6], [-5.46, 1.87, 29.57], [-7.27, 4.39, 28.78], [-3.48, 4.42, 27.82], [-9.74, 1.98, 27.28], [-6.09, 1.93, 26.14], [-7.63, 4.3, 25.79], [-2.92, 2.29, 25.4], [-0.47, 4.68, 24.56], [-4.8, 4.82, 24.27]], "largest_force_eV_per_A": 0.082}, "run_times": ["structure search with the learned potential PET-MAD and D3 (156 atoms): 395 s on 16 vCPUs (AMD EPYC).", "r²SCAN+rVV10 potentials and edges of a bulk crystal in our DFT code, 2 runs (12 atoms): 4 to 7 s each on 16 vCPUs (AMD EPYC).", "HSE06 band edges of a bulk crystal in our DFT code, 2 runs (12 atoms): 7 to 15 s each on 16 vCPUs (Intel Xeon).", "r²SCAN+rVV10 relaxation of a slab in our DFT code, 3 runs (36 to 156 atoms): 59 to 747 s each on 16 vCPUs (AMD EPYC).", "r²SCAN+rVV10 single point of a slab in our DFT code, 3 runs (36 to 156 atoms): 22 to 69 s each on 16 vCPUs (AMD EPYC, Intel Xeon)."]}